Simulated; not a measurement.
{"formula": "La4Zr3O12", "space_group": "P-1", "property": "effective masses", "method": {"name": "r²SCAN without spin–orbit coupling or phonons, as the bare bands' conductivity masses, averaged over each edge's carriers at 300 K", "program": "The DFT code and BoltzTraP2 26.3.1"}, "notes": ["A carrier's mass is the harmonic mean over directions.", "The distance to the next band is the least at one k-point, among the states within 0.1 eV of the edge.", "Coordinates of k are in the reciprocal axes of the conventional cell.", "The remaining notes are on the crystal's structure and ground state.", "The gap in r²SCAN is typically 20 to 30% too narrow, by our tests."], "caution": "Some of these results are doubtful; see the notes after them.", "structure": {"cell": {"a": 6.545, "b": 6.63, "c": 6.857, "alpha": 99.54, "beta": 97.06, "gamma": 100.71}, "sites": [["La", "2i", 0.2941, 0.136, 0.6012], ["La", "2i", 0.3801, 0.701, 0.8709], ["Zr", "1a", 0, 0, 0], ["Zr", "2i", 0.1546, 0.5958, 0.3372], ["O", "2i", 0.006, 0.3111, 0.1427], ["O", "2i", 0.0802, 0.8875, 0.2807], ["O", "2i", 0.1611, 0.4363, 0.5769], ["O", "2i", 0.3059, 0.0599, 0.9381], ["O", "2i", 0.3943, 0.8056, 0.5568], ["O", "2i", 0.4107, 0.5849, 0.1891]], "relaxed_in": "r²SCAN", "starting_structure": "a guess, made by putting other elements into another crystal's structure, and relaxing or resizing it with learned potentials"}, "values": {"electron_mass_mₑ": 1.8, "electron_masses_by_direction_mₑ": {"at 3° from b": 1.0, "at 12° from the normal to the ab plane": 1.5, "at 2° from the normal to the bc plane": 31}, "electron_density_of_states_mass_mₑ": 3.1, "effective_density_of_conduction_states_at_300_K_per_cm3": 1.4e+20, "conduction_bottom_at": "Γ", "distance_to_the_next_conduction_band_eV": 0.38, "hole_mass_mₑ": 5.3, "hole_masses_by_direction_mₑ": {"at 32° from the normal to the bc plane": 2.9, "at 44° from a": 7.0, "at 29° from c": 14}, "hole_density_of_states_mass_mₑ": 8.6, "effective_density_of_valence_states_at_300_K_per_cm3": 6.3e+20, "valence_top_at": "near k = (−0.38, 0.24, 0.5)", "distance_to_the_next_valence_band_eV": 0.01}, "ground_state": {"method": "r²SCAN", "program": "dft", "energy_above_hull_meV_per_atom": 41, "magnetic_order": "none"}, "notes_on_the_results": {"notes": ["The remaining notes are on the crystal's structure and ground state.", "Learned potentials relaxed some other structures of this formula and put them higher, and DFT didn't calculate them, so one may still be lower."], "on_the_method": {"known_error": "We have no test on bands as narrow as its holes', whose masses depend strongly on the functional, and whose real carriers often hop as small polarons, while in our tests the electrons' masses of 12 semiconductors were 8% off HSE06's."}}, "run_times": {"this_property": ["r²SCAN single point with band energies, 5 runs (19 atoms, 36 k-points): from 10 s (bands at 101 k-points) to 61 s (bands at 320 k-points) on 16 vCPUs, summing to 2.3 min.", "r²SCAN single point with band energies (19 atoms, 36 k-points, bands at 1 k-point): 11 s on 4 vCPUs (AMD EPYC).", "BoltzTraP2, band interpolation and Boltzmann transport (19 atoms, 9 bands, 624 irreducible k-points): 12 s on 4 vCPUs (AMD EPYC).", "Together these used 39 vCPU-minutes."]}}